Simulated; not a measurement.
{"formula": "Rb3TcF8", "space_group": "P6_3mc", "property": "magnetic ground state among collinear orders", "method": {"name": "r²SCAN", "program": "dft", "known_error": "On insulators without a U in our tests, it told rightly whether a magnet has a net moment or is an antiferromagnet in 124 of 135, missed measured ordered moments by 0.4 μB on average, and gave an order to 9 of 22 that really have none. Its competing phases and elements may have used any of our builds. Put on one zero, their energies agreed within 0.13 meV per atom in nine of ten, but about one magnetic run in fifty ended in another state."}, "notes": ["The moments are spins alone, and a site's is that within a sphere whose radius is about 0.4 of its atom's shortest bond. That holds only a third to three quarters of a 4d or 5d ion's spin.", "A label such as F3 counts that element's sites, in the structure's order."], "caution": "Some of these results are doubtful; see the notes after them.", "values": {"magnetic_order": "antiferromagnetic", "kind_of_order_is_decided_in_this_method": false, "net_moment_μB_per_formula_unit": 0.0, "site_moments_μB": {"Tc": [1.15, -1.15], "F3": [0.04, -0.04], "F4": [0.05, -0.05]}, "list_of_orders": [{"order": "the ground state's order (spins opposed in all of the Tc–Tc pairs at 5.92 Å)", "energy_meV_per_magnetic_atom": -0.3}, {"order": "spins opposed in 2/3 of the Tc–Tc pairs at 5.92 Å", "energy_meV_per_magnetic_atom": -0.3}, {"order": "spins opposed in half of the Tc–Tc pairs at 5.92 Å", "energy_meV_per_magnetic_atom": -0.2}, {"order": "spins opposed in 1/3 of the Tc–Tc pairs at 5.92 Å", "energy_meV_per_magnetic_atom": -0.2}, {"order": "parallel spins", "energy_meV_per_magnetic_atom": 0}]}, "structure": {"cell": {"a": 8.254, "c": 7.011}, "sites": [["Rb", "6c", 0.1555, 0.8445, 0], ["Tc", "2b", "1/3", "2/3", 0.4399], ["F", "2a", 0, 0, 0.2528], ["F", "2b", "1/3", "2/3", 0.1618], ["F", "6c", 0.228, 0.772, 0.6106], ["F", "6c", 0.4634, 0.5366, 0.3581]], "relaxed_in": "r²SCAN", "starting_structure": "a guess, made by putting other elements into another crystal's structure, and relaxing or resizing it with learned potentials"}, "ground_state": {"method": "r²SCAN", "program": "dft", "energy_above_hull_meV_per_atom": 1}, "notes_on_the_results": {"notes": ["By their coarse meshes of k-points, the list's energies can be several meV off.", "The lowest orders that were compared lie within 1 meV per magnetic atom of each other, so in this method the crystal would order only below about 10 K, if at all, unless other pairs of spins couple more strongly.", "The magnetic order is undecided, since the lowest states are too close to rank with confidence. One of them has a net moment of 2.0 μB per formula unit, and the values are for another. Spins are opposed in all of the Tc–Tc pairs at 5.92 Å and in none at 7.01 Å. The spins form alternating (001) layers, 3.5 Å apart.", "This is the lowest state found from six collinear starts. The list's distances and energies, per Tc, are from rougher runs with fewer k-points, on the structure relaxed from parallel spins. With the full k-points, and relaxed only where that promised a gain, this state lies 0.3 meV per Tc below parallel spins. Relaxing this order promised next to no gain, so its structure is the one to which the parallel start relaxed. The list leaves out the state without moments, which lies at +1146.", "Without a U, the gap in r²SCAN of a compound with moments on an open d shell can be several times too narrow."]}}